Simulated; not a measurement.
{"material": "Fm-3m ThN(110) on Pn-3m Cu₂O(110)", "family": "metals on semiconductors and insulators", "design": {"substrate": "Cu2O", "film": "ThN", "fit": 1}, "method": "One abrupt interface between two stoichiometric slabs in vacuum, at 0 K, with the film strained to the substrate. Indices are on the axes of each space group's standard setting. Each crystal was relaxed beforehand in r²SCAN+rVV10 in VASP. The learned potential PET-MAD ranked its faces and endings, and with D3 chose the arrangement, and but for magnetic metals and some other magnets set the film's thinning and inner displacements and each slab's far face, which DFT holds as they are. r²SCAN+rVV10 in our DFT code (PAW, 480 eV, dipole correction) relaxed up to 6 Å on each side of the interface, and the same atoms of each slab alone, for up to three pairs of endings. The values are those of the pair with the highest work of separation less the cost of its two cuts, which is the potential's less what the bare slabs gain in DFT. That pair's bare substrate is then looked up in a table, made once beforehand, of the slabs that this library's calculations relaxed for the same cut of that face. The lowest in the same cell and on the same k-mesh is taken, unless one on another mesh, or in a smaller cell that tiles this one, is clearly lower. Any with more paired anions is passed over. The table's slab is run as it stands, in this cell and on this k-mesh, and here it's 0.23 J/m² lower than the search's own. So the work of separation, the substrate's bare levels and the dipole are that slab's. The bare film is the search's own, and may not be its lowest. The field that carries the joined cell's band edges to the interface is still fitted with the search's own slab. Band edges are those of the unstrained bulk crystals in HSE06, plus any spin–orbit shift, lined up by the atoms' potentials in each slab's middle, and followed to the interface along any field there. The spin–orbit shifts of Cu₂O are from r²SCAN in VASP.", "check_against_measurements": {"summary": "The barriers were compared with published measurements on 249 pairs, whatever face was measured and with a pair's two barriers related by its measured gap, and were 0.45 eV off for electrons and 0.53 for holes (root mean square), with the largest misses on wide gaps. Their differences between two substrates under one metal beat predicting none, though for electrons only narrowly without the gaps of over 5 eV, but those between two metals on one substrate didn't: they were 0.44 eV off against 0.38, though 70% of those measured at 0.2 eV or more had the right sign. The works were compared with those of 62 pairs, mostly from liquid drops on ceramics or glass and then raised by 28% (the median by which the solid metals' calculated surface energies exceed their liquids' measured surface tensions), and were 0.76 J/m² too high on average, most of all on nitrides, SiC and diamond, and their differences were worse than predicting none (1.04 against 0.54 J/m²). The dipole is unchecked. Where two metals' barriers were calculated to differ by 0.65 eV or more, the measured difference was typically a third of that, so a ranking of metals is the calculation's, and may not hold in real contacts. The 25 electron barriers that were calculated at 0.6 eV or less, with 1.5 eV or more for holes, were 0.5 eV too low on average. About a fifth of the library was added after this comparison: most of its magnets, ordered alloys and semimetals, every crystal of over 24 atoms, and those with Pr, Nd or a noble gas. Eleven electron barriers with those metals, seven of them Cr's, were then 0.77 eV off, or 0.43 without Cr on BN, which was 2.2 eV too low. Three more were stopped unfinished.", "properties": {"electron barrier": {"bar": "missed, with an error in a change of substrate of 0.63 eV, against a bar of 0.40 and 1.31 for predicting no change", "least_change_taken_as_resolved": "0.65 eV"}, "hole barrier": {"bar": "missed, with an error in a change of substrate of 0.80 eV, against a bar of 0.40 and 1.71 for predicting no change", "least_change_taken_as_resolved": "0.8 eV"}}, "failed": {"a barrier's change between two metals on one substrate": "an error of 0.44 eV, against a bar of 0.40 and 0.38 for predicting no change", "work of separation": "an error in a change of 1.04 J/m², against a bar of 0.45 and 0.54 for predicting no change"}}, "known_limit": "Against measurements of liquid metals on crystals with a gap, this method's works of separation did worse than predicting no change. They are those of ideal, clean faces, and can be many times the measured ones, above all on diamond, SiC and nitrides.", "warnings": ["Nothing tests how far the two crystals would react in time, or whether this interface could be grown. Other faces, endings or oxygen contents can give very different values."], "caution": "Some of these results are doubtful; see the notes after them.", "substrate": {"formula": "Cu2O", "space_group": "Pn-3m", "lattice_lengths_A": [4.24, 4.24, 4.24], "face": "(110)", "cells_in_the_ending": 1, "outer_planes_before_relaxing": "Cu, Cu₂O₂ at 1.5 Å, Cu₂ at 3.0 Å (the cut goes through a plane of Cu₂, and leaves it partly filled, with Cu)", "on_the_relaxed_bare_face": "each element's outermost atom lies at a depth of 0.0 Å for O and 0.4 Å for Cu", "hse06_gap_eV": 1.95, "r2scan_rvv10_gap_without_spin_orbit_coupling_eV": 0.79, "spin_orbit_coupling_included": true, "bare_ionisation_energy_eV": null, "bare_electron_affinity_eV": null}, "film": {"formula": "ThN", "space_group": "Fm-3m", "lattice_lengths_A": [5.16, 5.16, 5.16], "face": "(110)", "cells_in_the_ending": 1, "outer_planes_before_relaxing": "ThN, ThN at 1.8 Å", "on_the_relaxed_bare_face": "each element's outermost atom lies at a depth of 0.0 Å for Th and 0.4 Å for N", "note": "The lattice lengths are the unstrained crystal's, and the bare levels the strained film's.", "bare_work_function_eV": 3.1}, "fit": "4 cells of ThN(110) on 3 of Cu₂O(110), with [1-10] along [1-11], in 76.3 Å² and 200 atoms; the film is strained by +0.6% and +0.6% in the plane and −0.5% along its normal", "values": {"electron_barrier_eV": 0.67, "hole_barrier_eV": 1.28, "work_of_separation_J_per_m2": 4.41, "shortest_distance_across_A": 1.96, "interface_dipole_eV": null}, "standard_errors": {}, "definitions": {"electron_barrier_eV": "The substrate's conduction edge less the Fermi level.", "hole_barrier_eV": "The Fermi level less the substrate's valence edge.", "work_of_separation_J_per_m2": "The energy to part the interface into two relaxed slabs, with the film still strained.", "shortest_distance_across_A": "The shortest distance between an atom of the substrate and one of the film.", "interface_dipole_eV": "How far joining raises the film's levels against the substrate's, from where a common vacuum level puts them."}, "search": ["the learned potential PET-MAD, with D3's dispersion, relaxed 32 placings, and has a work of separation of 4.84 J/m² for this one, against its own bare slabs", "Cu₂O ends, before relaxing and in one cell of its face, in Cu, Cu₂O₂ at 1.5 Å, Cu₂ at 3.0 Å (the cut goes through a plane of Cu₂, and leaves it partly filled, with Cu)", "ThN ends, before relaxing and in one cell of its face, in ThN, ThN at 1.8 Å"], "other_endings": [], "bonding": "shortest distance across 1.96 Å (N–Cu, the film's atom first); contacts within 1.17 times their covalent radii and 0.7 Å of both atoms' shortest: N–Cu 1.3 per nm² at 1.96 Å, Th–O 17.0 per nm² at 2.18–2.40 Å, Th–Cu 1.3 per nm² at 2.80 Å", "structure": {"cell_A": [[4.24, 5.996, 0.0], [-8.48, 5.996, 0.0], [0.0, 0.0, 48.0]], "symbols": "Cu Cu Cu O O Cu Cu Cu Cu O O Cu Cu Cu Cu O O Cu Cu Cu Cu O O Cu Cu Cu Cu O O Cu Cu Cu Cu O O Cu Cu Cu Cu O O Cu Cu Cu Cu O O Cu Cu Cu Cu O O Cu Cu Cu Cu O O Cu Cu Cu Cu O O Cu Cu Cu Cu O O Cu Cu Cu Cu O O Cu Cu Cu Cu O O Cu Cu Cu Cu O O Cu Cu Cu Cu O O Cu Cu Cu Cu O O Cu Cu Cu Cu O O Cu Cu Cu Cu O O Cu Cu Cu Cu O O Cu Cu Cu Cu O O Cu Cu Cu Cu O O Cu Cu Cu Cu O O Cu Cu Cu Cu O O Cu Th N Th N Th N Th N Th N Th N Th N Th N Th N Th N Th N Th N Th N Th N Th N Th N Th N Th N Th N Th N Th N Th N Th N Th N Th N Th N Th N Th N", "substrate_atoms": 144, "positions_from_the_learned_potential_A": [[-2.42, 9.0, 6.61], [-5.12, 4.6, 7.43], [-0.88, 7.41, 7.43], [-4.19, 9.0, 7.27], [-1.99, 6.0, 7.3], [-3.1, 6.0, 8.74], [-3.32, 8.99, 8.93], [-1.0, 7.51, 10.29], [-5.24, 4.49, 10.28], [-4.19, 6.0, 10.24], [-2.09, 9.0, 10.31], [-3.18, 8.99, 11.77], [-3.18, 6.0, 11.77], [-5.3, 4.5, 13.26], [-1.06, 7.49, 13.26], [-4.24, 8.99, 13.26], [-2.12, 6.0, 13.26], [-3.18, 6.0, 14.76], [-3.18, 8.99, 14.76], [-1.06, 7.49, 16.26], [-5.3, 4.5, 16.26], [-4.24, 6.0, 16.26], [-2.12, 8.99, 16.26], [-3.18, 8.99, 17.76], [-3.18, 6.0, 17.76], [-5.3, 4.5, 19.26], [-1.06, 7.49, 19.26], [-4.24, 8.99, 19.26], [-2.12, 6.0, 19.26], [-3.18, 6.0, 20.76], [-3.18, 8.99, 20.76], [-1.06, 7.49, 22.26], [-5.3, 4.5, 22.26], [-4.24, 6.0, 22.26], [-2.12, 8.99, 22.26], [-3.18, 8.99, 23.76], [-3.18, 6.0, 23.76], [-5.36, 4.48, 25.33], [-1.1, 7.63, 25.17], [-4.31, 8.87, 25.2], [-2.16, 6.13, 25.24], [-3.34, 5.45, 26.64], [-3.32, 9.17, 26.75], [-2.23, 7.2, 27.81], [-4.96, 6.75, 27.74], [-5.26, 8.1, 29.47], [-2.23, 9.13, 28.27], [-0.15, 0.36, 29.19], [1.82, 3.0, 6.61], [-5.12, 10.59, 7.43], [-5.12, 7.41, 7.43], [0.05, 3.0, 7.27], [-6.23, 6.0, 7.3], [-7.34, 6.0, 8.74], [0.92, 3.0, 8.93], [-5.24, 7.51, 10.29], [-5.24, 10.48, 10.28], [-8.43, 6.0, 10.24], [-6.33, 9.0, 10.31], [1.06, 3.0, 11.77], [-7.42, 6.0, 11.77], [3.18, 4.5, 13.26], [-5.3, 7.49, 13.26], [-0.0, 3.0, 13.26], [-6.36, 6.0, 13.26], [-7.42, 6.0, 14.76], [1.06, 3.0, 14.76], [-5.3, 7.49, 16.26], [3.18, 4.5, 16.26], [0.0, 0.0, 16.26], [2.12, 3.0, 16.26], [1.06, 3.0, 17.76], [-7.42, 6.0, 17.76], [3.18, 4.5, 19.26], [-5.3, 7.49, 19.26], [-0.0, 3.0, 19.26], [-6.36, 6.0, 19.26], [-7.42, 6.0, 20.76], [1.06, 3.0, 20.76], [-5.3, 7.49, 22.26], [3.18, 4.5, 22.26], [0.0, 0.0, 22.26], [2.12, 3.0, 22.26], [1.06, 3.0, 23.76], [-7.42, 6.0, 23.76], [-5.29, 10.43, 25.21], [-5.43, 7.38, 25.3], [-0.08, 3.11, 25.12], [-6.57, 5.91, 25.4], [-7.43, 5.94, 27.22], [1.11, 3.71, 26.54], [1.59, 2.52, 28.44], [3.02, 4.61, 27.73], [2.36, 6.78, 30.26], [0.3, 4.4, 30.33], [-5.02, 4.33, 27.94], [-2.42, 3.0, 6.61], [-0.88, 4.6, 7.43], [-0.88, 1.41, 7.43], [-4.19, 3.0, 7.27], [2.24, 6.0, 7.3], [1.14, 6.0, 8.74], [-3.32, 3.0, 8.93], [-1.0, 1.52, 10.29], [-1.0, 4.49, 10.28], [0.05, 6.0, 10.24], [-2.09, 3.0, 10.31], [-3.18, 3.0, 11.77], [1.06, 6.0, 11.77], [-1.06, 4.5, 13.26], [-1.06, 1.5, 13.26], [-4.24, 3.0, 13.26], [2.12, 6.0, 13.26], [1.06, 6.0, 14.76], [-3.18, 3.0, 14.76], [-1.06, 1.5, 16.26], [-1.06, 4.5, 16.26], [-0.0, 6.0, 16.26], [-2.12, 3.0, 16.26], [-3.18, 3.0, 17.76], [1.06, 6.0, 17.76], [-1.06, 4.5, 19.26], [-1.06, 1.5, 19.26], [-4.24, 3.0, 19.26], [2.12, 6.0, 19.26], [1.06, 6.0, 20.76], [-3.18, 3.0, 20.76], [-1.06, 1.5, 22.26], [-1.06, 4.5, 22.26], [-0.0, 6.0, 22.26], [-2.12, 3.0, 22.26], [-3.18, 3.0, 23.76], [1.06, 6.0, 23.76], [-1.1, 4.64, 25.03], [-1.04, 1.55, 25.08], [-4.16, 3.04, 25.33], [2.23, 6.01, 25.16], [1.17, 6.26, 26.66], [-2.73, 3.03, 26.72], [-0.59, 2.07, 27.43], [-1.15, 4.66, 27.57], [-0.24, 6.45, 27.82], [-3.64, 2.74, 30.0], [-3.22, 5.43, 29.15], [-3.76, 9.47, 41.39], [-1.65, 7.98, 41.15], [-4.82, 3.47, 39.72], [-6.94, 4.97, 39.83], [-3.77, 9.47, 37.85], [-1.64, 7.97, 37.84], [-4.83, 3.48, 36.11], [-6.95, 4.98, 36.11], [-3.9, 9.51, 33.9], [-1.64, 7.94, 34.39], [-4.64, 3.39, 32.22], [-6.61, 4.96, 32.62], [-3.59, 9.33, 30.06], [-1.89, 8.04, 31.14], [0.48, 6.47, 41.39], [2.59, 4.98, 41.15], [-0.58, 0.47, 39.72], [-2.7, 1.98, 39.83], [0.47, 6.47, 37.85], [2.6, 4.98, 37.84], [-0.59, 0.48, 36.11], [-2.71, 1.98, 36.11], [0.48, 6.48, 34.33], [2.59, 4.98, 34.47], [3.44, 6.44, 32.33], [-2.7, 2.0, 32.83], [0.03, 6.62, 29.95], [-5.01, 10.25, 31.75], [-5.88, 6.47, 41.39], [-3.77, 4.98, 41.15], [-2.7, 6.47, 39.72], [-4.82, 7.97, 39.83], [-5.89, 6.47, 37.85], [-3.76, 4.98, 37.84], [-2.71, 6.47, 36.11], [-4.83, 7.97, 36.11], [-5.93, 6.44, 34.32], [-3.71, 4.92, 34.41], [-2.67, 6.4, 32.5], [-4.84, 7.6, 32.66], [-5.91, 6.39, 30.71], [-3.9, 5.25, 30.98], [-1.64, 3.47, 41.39], [0.47, 1.98, 41.15], [1.54, 3.47, 39.72], [-0.58, 4.97, 39.83], [-1.65, 3.47, 37.85], [0.48, 1.98, 37.84], [1.53, 3.48, 36.11], [-0.59, 4.98, 36.11], [-1.6, 3.45, 34.32], [0.48, 1.96, 34.32], [1.35, 3.53, 32.17], [-0.61, 5.04, 32.9], [-1.47, 3.0, 29.94], [0.59, 1.69, 31.01]], "relaxed_positions_A": [[-2.42, 9.0, 6.61], [-5.12, 4.6, 7.43], [-0.88, 7.41, 7.43], [-4.19, 9.0, 7.27], [-1.99, 6.0, 7.3], [-3.1, 6.0, 8.74], [-3.32, 8.99, 8.93], [-1.0, 7.51, 10.29], [-5.24, 4.49, 10.28], [-4.19, 6.0, 10.24], [-2.09, 9.0, 10.31], [-3.18, 8.99, 11.77], [-3.18, 6.0, 11.77], [-5.3, 4.5, 13.26], [-1.06, 7.49, 13.26], [-4.24, 8.99, 13.26], [-2.12, 6.0, 13.26], [-3.18, 6.0, 14.76], [-3.18, 8.99, 14.76], [-1.06, 7.49, 16.26], [-5.3, 4.5, 16.26], [-4.24, 6.0, 16.26], [-2.12, 8.99, 16.26], [-3.18, 8.99, 17.76], [-3.18, 6.0, 17.76], [-5.3, 4.5, 19.26], [-1.06, 7.49, 19.26], [-4.24, 8.99, 19.26], [-2.12, 6.0, 19.26], [-3.18, 6.0, 20.76], [-3.18, 8.99, 20.76], [-1.06, 7.49, 22.26], [-5.3, 4.5, 22.26], [-4.24, 6.0, 22.26], [-2.12, 8.99, 22.26], [-3.18, 8.99, 23.76], [-3.18, 6.0, 23.76], [-5.34, 4.46, 25.3], [-1.06, 7.6, 25.22], [-4.3, 8.88, 25.21], [-2.11, 6.09, 25.22], [-3.41, 5.48, 26.61], [-3.26, 9.08, 26.74], [-2.14, 7.12, 27.86], [-4.72, 6.96, 27.85], [-5.21, 8.17, 29.44], [-2.14, 9.03, 28.25], [-0.35, 0.25, 28.9], [1.82, 3.0, 6.61], [-5.12, 10.59, 7.43], [-5.12, 7.41, 7.43], [0.05, 3.0, 7.27], [-6.23, 6.0, 7.3], [-7.34, 6.0, 8.74], [0.92, 3.0, 8.93], [-5.24, 7.51, 10.29], [-5.24, 10.48, 10.28], [-8.43, 6.0, 10.24], [-6.33, 9.0, 10.31], [1.06, 3.0, 11.77], [-7.42, 6.0, 11.77], [3.18, 4.5, 13.26], [-5.3, 7.49, 13.26], [0.0, 3.0, 13.26], [-6.36, 6.0, 13.26], [-7.42, 6.0, 14.76], [1.06, 3.0, 14.76], [-5.3, 7.49, 16.26], [3.18, 4.5, 16.26], [0.0, 0.0, 16.26], [2.12, 3.0, 16.26], [1.06, 3.0, 17.76], [-7.42, 6.0, 17.76], [3.18, 4.5, 19.26], [-5.3, 7.49, 19.26], [0.0, 3.0, 19.26], [-6.36, 6.0, 19.26], [-7.42, 6.0, 20.76], [1.06, 3.0, 20.76], [-5.3, 7.49, 22.26], [3.18, 4.5, 22.26], [0.0, 0.0, 22.26], [2.12, 3.0, 22.26], [1.06, 3.0, 23.76], [-7.42, 6.0, 23.76], [-5.33, 10.41, 25.09], [-5.39, 7.38, 25.37], [-0.11, 3.0, 25.13], [-6.52, 5.91, 25.36], [-7.24, 6.09, 27.24], [1.08, 4.05, 26.52], [1.79, 2.45, 28.12], [3.22, 4.45, 27.58], [2.55, 6.71, 30.33], [0.37, 4.57, 30.49], [-5.32, 4.59, 27.91], [-2.42, 3.0, 6.61], [-0.88, 4.6, 7.43], [-0.88, 1.41, 7.43], [-4.19, 3.0, 7.27], [2.24, 6.0, 7.3], [1.14, 6.0, 8.74], [-3.32, 3.0, 8.93], [-1.0, 1.52, 10.29], [-1.0, 4.49, 10.28], [0.05, 6.0, 10.24], [-2.09, 3.0, 10.31], [-3.18, 3.0, 11.77], [1.06, 6.0, 11.77], [-1.06, 4.5, 13.26], [-1.06, 1.5, 13.26], [-4.24, 3.0, 13.26], [2.12, 6.0, 13.26], [1.06, 6.0, 14.76], [-3.18, 3.0, 14.76], [-1.06, 1.5, 16.26], [-1.06, 4.5, 16.26], [0.0, 6.0, 16.26], [-2.12, 3.0, 16.26], [-3.18, 3.0, 17.76], [1.06, 6.0, 17.76], [-1.06, 4.5, 19.26], [-1.06, 1.5, 19.26], [-4.24, 3.0, 19.26], [2.12, 6.0, 19.26], [1.06, 6.0, 20.76], [-3.18, 3.0, 20.76], [-1.06, 1.5, 22.26], [-1.06, 4.5, 22.26], [0.0, 6.0, 22.26], [-2.12, 3.0, 22.26], [-3.18, 3.0, 23.76], [1.06, 6.0, 23.76], [-1.16, 4.52, 25.04], [-1.16, 1.47, 24.97], [-4.14, 3.04, 25.35], [2.08, 5.91, 25.24], [1.9, 6.66, 27.18], [-2.73, 3.1, 26.79], [-0.42, 2.19, 27.23], [-1.21, 4.81, 27.56], [-0.07, 6.44, 27.63], [-3.27, 2.81, 30.23], [-3.25, 5.3, 29.11], [-3.71, 9.41, 41.52], [-1.6, 7.92, 41.28], [-4.77, 3.42, 39.86], [-6.89, 4.92, 39.97], [-3.72, 9.41, 37.99], [-1.59, 7.92, 37.98], [-4.78, 3.42, 36.25], [-6.9, 4.92, 36.25], [-3.73, 9.44, 34.0], [-1.72, 7.95, 34.39], [-4.48, 3.41, 32.21], [-6.48, 4.92, 32.63], [-3.47, 9.3, 30.16], [-1.67, 8.0, 31.1], [0.53, 6.41, 41.52], [2.64, 4.92, 41.28], [-0.53, 0.42, 39.86], [-2.65, 1.92, 39.97], [0.52, 6.42, 37.99], [2.65, 4.92, 37.98], [-0.54, 0.42, 36.25], [-2.66, 1.92, 36.25], [0.48, 6.46, 34.5], [2.64, 4.91, 34.53], [3.55, 6.45, 32.41], [-2.63, 1.88, 33.03], [0.26, 6.73, 29.76], [-4.87, 10.25, 31.79], [-5.83, 6.41, 41.52], [-3.72, 4.92, 41.28], [-2.65, 6.41, 39.86], [-4.77, 7.92, 39.97], [-5.84, 6.42, 37.99], [-3.71, 4.92, 37.98], [-2.66, 6.42, 36.25], [-4.78, 7.92, 36.25], [-5.81, 6.39, 34.38], [-3.67, 4.91, 34.41], [-2.55, 6.37, 32.45], [-4.67, 7.61, 32.74], [-5.91, 6.44, 30.69], [-3.93, 5.33, 30.94], [-1.59, 3.42, 41.52], [0.52, 1.92, 41.28], [1.59, 3.42, 39.86], [-0.53, 4.92, 39.97], [-1.6, 3.42, 37.99], [0.53, 1.92, 37.98], [1.58, 3.42, 36.25], [-0.54, 4.92, 36.25], [-1.57, 3.4, 34.48], [0.53, 1.9, 34.4], [1.47, 3.64, 32.33], [-0.58, 4.97, 33.1], [-1.09, 2.95, 29.85], [0.71, 1.83, 31.23]], "largest_force_eV_per_A": 0.07}, "notes_on_the_results": {"warnings": ["Cu₂O's bare levels, and so the dipole, are those of its partly filled plane, and may be far from a real surface's. So may the line-up, where the crystals hardly bond.", "The joined cell has rearranged, moving an atom of Cu in Cu₂O by 5.4 Å and an atom of N in ThN by 1.5 Å, and another search could end elsewhere.", "The crystals have begun to react or mix, and the values include that. These atoms have lost at least half of their shortest bonds to their own crystal, and are bonded to the other: 7 Cu of Cu₂O (from O to Th), 4 O of Cu₂O (from Cu to Th), 1 Cu of Cu₂O (from O to N) and 2 Th of ThN (from N to O).", "Alone, the slab of Cu₂O has rearranged, moving an atom of Cu by 2.7 Å. Its bare levels are that slab's, and the work is measured against it.", "In the joined cell, through much of the slab of ThN, some distances between neighbours have changed by about 0.4 Å beyond any strain, so it may no longer have the structure that is named.", "The method joins the film to the table's slab again only where under 0.5 J/m² of work is left, so this joined cell is the search's own, and may not be the lowest. A lower one would have a higher work, and could have another line-up and dipole.", "The comparison with measurements had each search's own bare slabs and joined cell, so it doesn't test a work that is found this way."], "why_null": "Values of bare_ionisation_energy_eV, bare_electron_affinity_eV and interface_dipole_eV that aren't known to be sound are left out."}, "run_times": ["structure search with the learned potential PET-MAD and D3 (200 atoms): 500 s on 16 vCPUs (Intel Xeon).", "r²SCAN+rVV10 potentials and edges of a bulk crystal in our DFT code (6 atoms): 6 s on 16 vCPUs (AMD EPYC).", "HSE06 band edges of a bulk crystal in our DFT code (6 atoms): 9 s on 16 vCPUs (AMD EPYC).", "r²SCAN+rVV10 relaxation of a slab in our DFT code, 3 runs (56 to 200 atoms): 633 to 6,751 s each on 16 vCPUs (AMD EPYC, Intel Xeon).", "r²SCAN+rVV10 single point of a slab in our DFT code (200 atoms): 3,671 s on 60 vCPUs (Intel Xeon).", "r²SCAN+rVV10 relaxation of a slab in our DFT code (144 atoms): 198 s on 16 vCPUs (AMD EPYC).", "r²SCAN+rVV10 single point of a slab in our DFT code (144 atoms): 540 s on 16 vCPUs (Intel Xeon).", "r²SCAN+rVV10 single point of a slab in our DFT code (56 atoms): 297 s on 16 vCPUs (Intel Xeon).", "r²SCAN+rVV10 single point of the table's slab in our DFT code (144 atoms): 333 s on 16 vCPUs (AMD EPYC).", "HSE06 band edges of Cu₂O, at listed points and over the zone, in our DFT code (6 atoms): 9 s on 16 vCPUs (AMD EPYC)."]}